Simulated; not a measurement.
{"capacitor": "A film of monoclinic (P2₁/c) Hf₀.₅Zr₀.₅O₂ (001), 8 cation planes thick, at the polar bulk's lattice, between O-ended RuO₂(100) electrodes", "model": "It's a periodic stack at 0 K, which starts as one domain with abrupt, coherent interfaces, though the search may move their outermost anions. One slab of the electrode joins the film's top to the next image's bottom, which shorts the capacitor. The cell's area is 79.2 Å², each plane has 6 of the film's cations, and the electrodes are strained onto it. The alloy is one ordered arrangement, with the same composition in every layer, so its gap can differ from a random alloy's. Below, the bulk is a crystal that is held at the film's lattice in the plane, and relaxed across it. Unless a change is named, the film starts stoichiometric, with each face ending in half of a plane of O, one for each outermost cation. Its twofold axis lies in the plane, along the polar bulk's long axis, and is listed first. Polarisation is counted from the cubic fluorite's, with every O kept between its two planes of cations.", "method": "Plane-wave PAW DFT in VASP 6.6.1 at 520 eV, with 2 irreducible k-points, Gaussian smearing of 0.15 eV and no spin. For each face the learned potential PET-MAD proposed structures, from a basin-hopping search of the registry and the outermost atoms' places, at one orientation of the electrode. Where it found several low ones, they were ranked by three DFT steps each, in a film of 6 cation planes whose middle was held as in the bulk. The whole stack's atoms and its third cell vector were then relaxed in r²SCAN+rVV10, with PET-MAD proposing the steps. Every other method is a single point on that structure. A barrier is the distance from the Fermi level to the film's band edge, extrapolated to its outermost cations along the straight line of the electrostatic potential at its middle's atoms, whose slope is the field. In a polar (001) fluorite that line is fitted with a tail from each face, which falls to 31% a plane, so its field is the one that the middle would have without the faces' distortions. r²SCAN+rVV10's edges are those of a crystal that repeats the film's middle, on a Γ-centred mesh and without spin–orbit coupling. Each other method's edges are those, moved by its difference from r²SCAN+rVV10 in the bulk. r²SCAN+rVV10, PBEsol, LDA and RPBE, whose gaps are too small, are each self-consistent in the whole stack, as is TASK, whose gap is wider. The values with HSE06's edges keep r²SCAN+rVV10's potential and Fermi level in the stack. The polarisation is the Berry phase of the crystal that repeats the middle, and the displacement field adds the electrons' response to the film's field, by PBEsol's optical permittivity. A layer's offset is null where it lacks a fifth or more of the bulk's anions. A contact is a pair within 1.2 times the sum of its covalent radii, and isn't a bond where anions lie between two metals.", "known_errors": "These ideal interfaces miss our marks against measured ones, which are rough, oxidised and full of defects. Our 52 barriers with HSE06's edges are a mean of 0.6 eV (28%) off, counting three that we couldn't calculate as wholly wrong, and their changes between electrodes 0.47 eV (94%), with 71% of signs right. In GaN the Fermi level always came out too near the valence band, by up to 1.2 eV. In our own tests, HSE06 in the whole stack differed from its edges alone by a mean of 0.15 eV, and by up to 0.7 (25%). An electrode twice as thick moved two stacks' barriers by up to 0.07 eV (3%), and Quantum ESPRESSO matched VASP's PBEsol barriers to a mean of 0.01 eV (under 1%). These energies have no measured values to be checked against. Faces of nearly the same energy can have very different barriers, and the search can miss a lower one. Between HfO₂, Hf₀.₅Zr₀.₅O₂ and ZrO₂ on one electrode, beyond the usual shift between those films, 30% of the barriers differed by over 0.25 eV (14% of their mean), and the worst by 2.5 eV, which can reverse the change on switching. So such a difference may come from the face that was found, and not from the film or electrode.", "numerical_checks": "The relaxation took 6 DFT points, and left a largest force of 0.045 eV/Å. A single point with spin ended with moments of up to 1.37 µB, on Ru, and an energy 1.100 eV a cell lower. A finer k-mesh moves PBEsol's barriers by up to 0.008 eV (0.2% of its gap), and the voltage across the film from -0.004 to -0.004 V. Spin moves r²SCAN+rVV10's barriers by up to 0.050 eV (1.1% of its gap), and the voltage across the film from -0.005 to -0.005 V.", "doubts": ["In the capacitor that it's compared with, spin moves r²SCAN+rVV10's barriers by up to 0.140 eV (3.0% of its gap), and the voltage across the film from -1.591 to -1.704 V (by 7%)."], "the_film's_bulk": {"lattice": "held at the film's in the plane", "atoms_in_its_cell": 12, "that_cell's_r²SCAN+rVV10_edges_A": [5.245, 5.035, 5.249], "angles_deg": [98.6, 90.1, 90.0], "gaps_eV": {"r²SCAN+rVV10": 4.38, "PBEsol": 3.82, "LDA": 3.76, "RPBE": 3.95, "TASK": 5.17, "HSE06": 5.48}, "the_polar_phase's_r²SCAN+rVV10_polarisation_across_the_film_uC_per_cm2": 54.7, "its_PBEsol_optical_permittivity": 5.22}, "the_electrodes": {"crystal": "rutile RuO₂", "face": "O-ended RuO₂(100)", "r²SCAN+rVV10_bulk_a_b_c_A": [4.474, 4.474, 3.113], "principal_strains_to_fit_the_film_percent": [-1.3, -4.0], "atomic_planes": 15, "atoms_in_its_first_plane": {"O": 6}}, "against_the_polar_film": {"about": "Both capacitors have the same atoms and the polar bulk's lattice in the plane, and each has its own lowest interfaces.", "this_film": "It stays monoclinic.", "the_polar_film": "It stays polar, with 64% of the bulk's polarisation across its middle, though at a face it became distorted.", "energy_over_the_polar_capacitor_meV_per_formula_unit": {"r²SCAN+rVV10": 10.0, "PBEsol": -2.0, "LDA": 14.0, "RPBE": -39.0, "the_methods_agree_in_sign": "no", "PBEsol_on_a_finer_k-mesh": -2.0, "r²SCAN+rVV10_with_spin": 19.0}, "the_same_for_the_bulk_crystals_in_that_plane_meV_per_formula_unit": {"r²SCAN+rVV10": -34.0, "PBEsol": -49.0, "LDA": -41.0, "RPBE": -74.0}, "what_the_two_interfaces_and_the_field_add_to_that_difference_J_per_m2": {"r²SCAN+rVV10": 0.43, "PBEsol": 0.45, "LDA": 0.53, "RPBE": 0.34}}, "the_film": {"outcome": "It stays monoclinic.", "between_the_outermost_cation_planes_A": 18.06, "barriers_at_the_bottom_and_top_eV": {"HSE06's edges on r²SCAN+rVV10's line-up": {"for_electrons": [3.19, 3.19], "for_holes": [2.27, 2.27]}, "r²SCAN+rVV10": {"for_electrons": [2.8, 2.79], "for_holes": [1.55, 1.56]}, "PBEsol": {"for_electrons": [2.35, 2.35], "for_holes": [1.44, 1.45]}, "LDA": {"for_electrons": [2.31, 2.3], "for_holes": [1.43, 1.44]}, "RPBE": {"for_electrons": [2.49, 2.49], "for_holes": [1.44, 1.44]}, "TASK": {"for_electrons": [3.36, 3.35], "for_holes": [1.78, 1.79]}, "PBEsol_on_a_finer_k-mesh": {"for_electrons": [2.34, 2.34], "for_holes": [1.45, 1.45]}, "r²SCAN+rVV10_with_spin": {"for_electrons": [2.75, 2.74], "for_holes": [1.6, 1.61]}}, "upward_field_in_the_film_MV_per_cm": {"r²SCAN+rVV10": 0.0, "PBEsol": 0.0, "LDA": 0.0, "RPBE": 0.0, "TASK": 0.0}, "r²SCAN+rVV10_in_the_middle": {"upward_polarisation_of_its_structure_at_no_field_uC_per_cm2": 0.0, "upward_displacement_field_uC_per_cm2": 0.0, "strain_across_the_film_percent": 0.3}, "r²SCAN+rVV10_cation_planes_from_the_bottom": {"height_A": [0.0, 2.54, 5.13, 7.73, 10.33, 12.94, 15.52, 18.06], "cations'_offset_above_their_layer's_anions_A": [null, 0.0, 0.0, 0.0, 0.0, 0.0, -0.01, null], "that_offset_in_the_bulk_A": [0.0, 0.0, 0.0, 0.0, 0.0, 0.0, 0.0, 0.0], "states_at_the_Fermi_level_per_eV_and_cation": [0.038, 0.0016, 0.00018, 1.2e-05, 1.2e-05, 0.00018, 0.0016, 0.038], "cations'_mean_Bader_charge_e": [2.63, 2.66, 2.66, 2.66, 2.66, 2.66, 2.66, 2.63]}, "r²SCAN+rVV10_interfaces": {"bottom": {"outermost_cations_to_the_electrode's_first_plane_A": 1.82, "that_plane's_buckling_A": 0.62, "outermost_non-metals'_heights_beyond_those_cations_A": {"O": [-0.62, 0.63, 0.96, 1.09, 1.13, 1.25]}, "contacts_from_the_film_to_the_electrode": [{"pair": "O–Ru", "per_nm2": 6.3, "shortest_and_mean_A": [1.89, 1.99]}, {"pair": "Zr–O", "per_nm2": 5.0, "shortest_and_mean_A": [2.09, 2.37]}, {"pair": "Hf–O", "per_nm2": 5.0, "shortest_and_mean_A": [2.1, 2.17]}, {"pair": "Hf–Ru", "per_nm2": 7.6, "shortest_and_mean_A": [2.79, 3.34]}, {"pair": "Zr–Ru", "per_nm2": 7.6, "shortest_and_mean_A": [2.97, 3.43]}], "the_film_is_reconstructed_here": "Its atoms under the outermost cations lie up to 0.6 Å from the bulk's sites.", "Bader_charge_of_the_electrode's_nearer_half_e_per_nm2": -1.3, "outermost_non-metals'_mean_Bader_charges_e": {"O": -1.15}, "search": "PET-MAD relaxed 192 structures, and DFT tried 4. In J/m² over the chosen one they had 0.00, 0.00, 0.18, 0.16 in r²SCAN+rVV10, roughly, and 0.00, 0.00, 0.12, 0.12 on PET-MAD."}, "top": {"outermost_cations_to_the_electrode's_first_plane_A": 1.82, "that_plane's_buckling_A": 0.62, "outermost_non-metals'_heights_beyond_those_cations_A": {"O": [-0.62, 0.63, 0.96, 1.09, 1.12, 1.25]}, "contacts_from_the_film_to_the_electrode": [{"pair": "O–Ru", "per_nm2": 6.3, "shortest_and_mean_A": [1.89, 1.99]}, {"pair": "Zr–O", "per_nm2": 5.0, "shortest_and_mean_A": [2.09, 2.37]}, {"pair": "Hf–O", "per_nm2": 5.0, "shortest_and_mean_A": [2.1, 2.17]}, {"pair": "Hf–Ru", "per_nm2": 7.6, "shortest_and_mean_A": [2.79, 3.34]}, {"pair": "Zr–Ru", "per_nm2": 6.3, "shortest_and_mean_A": [2.97, 3.34]}], "the_film_is_reconstructed_here": "Its atoms under the outermost cations lie up to 0.6 Å from the bulk's sites.", "Bader_charge_of_the_electrode's_nearer_half_e_per_nm2": -1.31, "outermost_non-metals'_mean_Bader_charges_e": {"O": -1.15}, "search": "PET-MAD relaxed 192 structures, and DFT tried 4. In J/m² over the chosen one they had 0.00, 0.02, 0.02, 0.26 in r²SCAN+rVV10, roughly, and 0.00, 0.00, 0.00, 0.25 on PET-MAD."}}, "r²SCAN+rVV10_structure": {"formula": "O156Hf24Zr24Ru30", "cell_A": [[5.245, 0.0, 0.0], [0.005, 15.105, 0.0], [-2.101, 5.99, 32.74]], "only_these_atoms_are_printed": "those from 0.7 Å inside the outermost cations' planes to 3.7 Å outside", "atoms_x_y_z_A": "O 0.96 12.60 -3.60; O 2.61 10.06 -3.57; O 4.42 14.88 -3.51; O 4.43 7.56 -3.50; O 0.94 4.93 -3.48; O 2.68 2.39 -3.43; Ru 0.92 10.82 -2.85; Ru 4.50 13.02 -2.70; Ru 2.82 0.53 -2.69; Ru 1.04 3.13 -2.68; Ru 2.80 8.32 -2.67; Ru 4.63 5.80 -2.63; O 2.84 13.77 -2.06; O 1.09 9.09 -2.03; O 4.39 11.23 -1.87; O 2.96 6.48 -1.78; O 4.76 4.03 -1.72; O 1.39 1.46 -1.44; O 3.93 1.15 -1.25; O 0.36 6.39 -1.13; O 1.61 11.41 -1.09; O 3.79 8.78 -0.96; O 4.78 13.49 -0.63; Hf 0.14 10.11 -0.26; Hf 0.21 0.23 -0.18; Zr 2.93 12.57 -0.07; Zr 2.73 7.32 0.12; Hf 0.17 4.76 0.13; O 2.05 4.02 0.18; Zr 2.89 2.19 0.25; O 1.86 14.19 0.38; O 1.43 8.80 0.57; O 4.77 2.92 0.62; O 0.45 1.89 17.45; O 3.79 11.11 17.49; O 3.36 5.72 17.69; Zr 2.32 2.61 17.81; O 3.16 0.78 17.89; Hf 5.04 0.04 17.93; Zr 2.49 12.59 17.94; Zr 2.29 7.34 18.13; Hf 5.01 4.57 18.24; Hf 5.08 9.80 18.32; O 0.45 6.42 18.70; O 1.44 11.12 19.03; O 3.61 8.50 19.15; O 4.88 13.51 19.19; O 1.29 3.65 19.31; O 3.83 3.34 19.50; O 0.46 0.77 19.79; O 2.28 13.42 19.84; O 0.84 8.68 19.92; O 4.14 10.82 20.10; O 2.39 6.14 20.12; Ru 0.60 14.10 20.69; Ru 4.18 1.66 20.74; Ru 2.44 11.59 20.74; Ru 2.41 4.27 20.75; Ru 0.73 6.88 20.76; Ru 4.32 9.08 20.91; O 2.55 2.40 21.49; O 4.29 14.97 21.55; O 0.80 12.35 21.56; O 0.81 5.02 21.57; O 2.63 9.85 21.63; O 4.27 7.30 21.66"}}, "notes_on_the_results": {"doubts": ["Spin moves one of its differences of energy by 0.45 eV a cell (by 98%), as is shown beside it."]}, "run_times": ["r²SCAN+rVV10 relaxation of the film's bulk crystal in VASP, 2 runs (12 atoms): 974 to 2,274 s each on 32 vCPUs (AMD EPYC).", "r²SCAN+rVV10, PBEsol, LDA, RPBE, TASK band edges of the film's bulk crystal in VASP, 2 runs (12 atoms): 110 to 133 s each on 32 vCPUs (AMD EPYC).", "HSE06 band edges of the film's bulk crystal in VASP, 2 runs (12 atoms): 2,856 to 3,068 s each on 32 vCPUs (AMD EPYC).", "r²SCAN+rVV10 Berry phases and PBEsol optical permittivity of the film's bulk crystal in VASP (12 atoms): 1,084 s on 32 vCPUs (AMD EPYC).", "r²SCAN+rVV10 relaxation of an electrode's bulk crystal in VASP (6 atoms): 665 s on 16 vCPUs (AMD EPYC).", "search for an interface's structure with the learned potential PET-MAD, 4 runs (162 atoms): 628 to 1,305 s each on 32 vCPUs (AMD EPYC, Intel Xeon).", "first relaxation of a capacitor with the learned potential PET-MAD, 16 runs (198 to 234 atoms): 17 to 27 s each on 8 vCPUs (AMD EPYC, Intel Xeon).", "r²SCAN+rVV10 relaxation of a capacitor in VASP, with steps from PET-MAD, 17 runs (198 to 234 atoms): 2,499 to 11,093 s each on 32 vCPUs (AMD EPYC, Intel Xeon).", "r²SCAN+rVV10 single point of a capacitor in VASP, with Bader charges by critic2, 2 runs (234 atoms): 2,263 to 2,506 s each on 32 vCPUs (AMD EPYC).", "PBEsol, LDA, RPBE single points of a capacitor in VASP, 2 runs (234 atoms): 1,824 to 3,317 s each on 32 vCPUs (AMD EPYC, Intel Xeon).", "PBEsol single point of a capacitor in VASP, 2 runs (234 atoms): 3,068 to 3,593 s each on 32 vCPUs (AMD EPYC).", "r²SCAN+rVV10 single point of a capacitor with spin in VASP, 2 runs (234 atoms): 3,084 to 4,311 s each on 32 vCPUs (AMD EPYC, Intel Xeon).", "TASK single point of a capacitor in VASP, 2 runs (234 atoms): 2,730 to 3,015 s each on 32 vCPUs (AMD EPYC).", "r²SCAN+rVV10 band edges and Berry phase of a crystal that repeats the film's middle in VASP, 2 runs (12 atoms): 71 to 77 s each on 32 vCPUs (AMD EPYC, Intel Xeon)."]}